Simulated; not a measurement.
{"material": "amorphous Sb₂₂Se₇₈", "family": "chalcogenide glasses", "design": {"Ge": 0, "As": 0, "Sb": 22, "Si": 0, "Ga": 0, "chalcogens": {"Se": 100}}, "nominal_atomic_percent": {"Sb": 22, "Se": 78.0}, "method": "One small cell of this glass. Two learned potentials were used, both NEPs fitted to r²SCAN-D3. The second is the first, fitted further with 1,739 structures of Sb with S, Se or Te. The second quenched this cell from the melt, at the density of its own larger glasses. The first's quench, which is also among the runs, only gave the glass's own record its density. r²SCAN-D3 in the DFT code relaxed the atoms without spin, with the volume held, and HSE06 was run on the result. A gap lies between a cell's highest filled and lowest empty levels at Γ. The gap without tail states leaves about four orbitals per hundred atoms out of each band. The formation energy is from the elements' crystals, with no correction. The quench is many orders of magnitude faster than any real melt's, and the glass has no hydrogen or pores, so a deposited film may be denser or lighter. This composition may crystallise or unmix when it is really melted. The potentials' structures are approximate, which can leave the gaps a little too narrow, and the second's haven't been compared with measurements. No glass with Sb and without Ge was compared with measurements.", "check_against_measurements": "None of these values has been checked against measurements.", "atoms_in_the_cell": {"Sb": 18, "Se": 64}, "shows_crystalline_order": false, "formation_energy_ev_per_atom": -0.046, "r2scan_gap_ev": null, "r2scan_gap_without_tail_states_ev": 1.501, "hse06_gap_ev": null, "hse06_gap_without_tail_states_ev": 1.971, "relaxation": {"converged": true, "largest_force_left_ev_per_angstrom": 0.058}, "structure_from_the_learned_potential": {"cubic_cell_side_angstrom": 13.698, "positions_angstrom": {"Sb": [[11.667, 11.25, 13.249], [2.343, 6.639, 0.447], [8.6, 7.855, 4.911], [0.589, 7.447, 10.887], [5.585, 3.167, 8.066], [13.348, 3.22, 13.278], [5.408, 8.851, 0.972], [7.459, 1.718, 10.994], [5.897, 0.773, 0.564], [9.72, 0.718, 0.931], [12.578, 7.242, 6.544], [7.772, 11.183, 12.826], [4.056, 11.519, 9.681], [9.06, 13.099, 5.478], [0.575, 10.498, 8.432], [0.885, 0.619, 2.245], [10.854, 9.817, 2.821], [5.438, 6.638, 11.34]], "Se": [[5.587, 12.719, 7.882], [6.026, 1.506, 4.926], [2.553, 1.946, 3.777], [5.731, 5.511, 13.692], [8.887, 11.052, 7.166], [9.713, 12.705, 12.009], [9.055, 1.076, 7.526], [7.654, 9.659, 10.59], [7.718, 2.571, 13.45], [1.923, 11.339, 3.912], [4.694, 5.427, 5.382], [0.038, 10.344, 4.952], [0.891, 8.178, 4.985], [12.589, 7.255, 0.682], [3.523, 11.323, 5.617], [12.06, 11.9, 8.776], [7.859, 7.555, 11.624], [9.851, 9.501, 0.302], [11.72, 3.616, 9.645], [3.889, 9.049, 8.68], [10.897, 4.206, 12.933], [7.189, 2.68, 3.216], [6.025, 13.333, 11.847], [3.678, 4.399, 0.403], [9.167, 3.246, 6.629], [12.683, 2.342, 2.02], [10.237, 6.883, 8.012], [0.883, 7.051, 8.36], [0.262, 3.075, 9.149], [2.048, 12.629, 8.528], [10.958, 8.689, 9.318], [0.928, 10.06, 10.988], [3.526, 7.807, 2.402], [2.359, 11.258, 0.509], [7.891, 4.426, 8.205], [7.376, 6.291, 3.156], [9.404, 1.911, 3.403], [5.702, 8.985, 7.219], [4.601, 11.399, 1.233], [11.516, 12.542, 1.844], [4.738, 9.337, 5.124], [8.747, 6.409, 1.244], [12.713, 0.917, 12.096], [2.156, 12.951, 12.588], [7.697, 12.195, 8.806], [8.292, 10.063, 3.591], [5.256, 3.103, 10.629], [7.679, 12.871, 1.676], [10.316, 4.647, 1.452], [10.971, 7.327, 3.977], [11.025, 1.585, 10.594], [2.491, 5.335, 4.496], [12.736, 4.813, 5.588], [1.227, 4.265, 6.182], [4.32, 5.417, 7.689], [13.408, 9.379, 1.232], [1.39, 4.056, 10.879], [12.541, 13.68, 7.33], [11.693, 13.07, 5.228], [4.229, 8.725, 12.319], [2.335, 1.282, 0.097], [0.316, 5.795, 1.886], [11.702, 7.594, 11.254], [4.367, 0.433, 3.666]]}}, "structure_relaxed_by_dft": {"cubic_cell_side_angstrom": 13.698, "positions_angstrom": {"Sb": [[11.972, 10.86, 13.221], [2.067, 7.159, 0.211], [8.104, 8.122, 5.069], [0.255, 7.613, 10.709], [5.064, 2.7, 7.754], [13.512, 3.609, 0.006], [5.493, 8.464, 1.045], [7.088, 1.347, 10.698], [6.511, 1.244, 0.811], [10.4, 0.669, 0.17], [12.518, 8.074, 6.482], [7.766, 11.449, 12.964], [4.672, 11.226, 10.121], [9.165, 13.268, 5.239], [1.36, 10.908, 8.335], [1.324, 0.587, 2.388], [10.027, 10.4, 2.919], [5.65, 6.399, 11.449]], "Se": [[6.181, 12.429, 8.374], [6.49, 1.653, 4.637], [3.095, 1.807, 3.912], [5.401, 5.158, 0.039], [9.226, 10.796, 6.883], [9.731, 12.757, 11.848], [9.242, 1.021, 7.414], [7.918, 9.493, 10.66], [7.998, 2.611, 12.816], [2.883, 11.082, 3.928], [3.495, 5.484, 5.564], [0.696, 10.664, 4.676], [0.623, 8.284, 4.629], [12.237, 7.39, 0.629], [4.473, 11.006, 5.625], [12.808, 12.253, 8.651], [7.919, 7.52, 12.055], [9.768, 9.635, 0.406], [10.719, 3.593, 10.164], [4.006, 8.844, 9.006], [10.966, 4.352, 13.489], [7.968, 2.67, 2.964], [5.808, 13.392, 12.24], [3.11, 4.782, 13.333], [8.799, 3.146, 6.426], [13.249, 2.486, 2.387], [9.663, 6.618, 8.134], [0.734, 7.41, 8.174], [12.477, 4.789, 9.143], [2.966, 12.865, 9.017], [10.387, 8.52, 9.1], [1.185, 10.162, 10.809], [3.41, 7.594, 2.349], [2.564, 11.033, 0.65], [7.315, 4.035, 8.0], [7.269, 6.085, 3.498], [10.013, 1.588, 3.597], [5.874, 8.449, 7.665], [4.908, 11.056, 1.178], [12.038, 12.67, 1.349], [4.914, 8.643, 5.543], [8.532, 6.276, 1.572], [12.646, 1.132, 12.283], [2.141, 12.673, 12.774], [8.448, 11.79, 8.83], [7.493, 10.065, 3.452], [4.839, 2.644, 10.333], [8.13, 13.02, 1.504], [10.253, 4.617, 2.045], [10.52, 8.101, 4.043], [11.706, 1.483, 10.141], [1.681, 4.351, 4.433], [12.037, 5.633, 5.562], [0.087, 4.227, 6.156], [3.455, 4.755, 7.762], [13.189, 9.426, 1.434], [0.491, 4.665, 10.718], [12.915, 0.07, 6.857], [11.835, 12.911, 4.975], [4.304, 8.428, 12.402], [2.616, 1.056, 0.168], [0.096, 5.959, 1.693], [11.362, 7.853, 11.159], [4.92, 0.194, 3.69]]}}, "notes_on_the_results": {"why_null": "Values of r2scan_gap_ev and hse06_gap_ev that aren't known to be sound are left out."}, "run_times": ["the first learned potential's quench at 0.5 K/ps in LAMMPS, 4 melts to a run, 4 runs (400 atoms): 4,242 to 4,495 s each on 4 vCPUs (Intel Xeon).", "the second learned potential's quench at 0.5 K/ps in LAMMPS, 16 melts to a run: 5,862 s on 16 vCPUs (AMD EPYC).", "the second learned potential's quench of small cells in LAMMPS, 6 cells to a run: 84 s on 8 vCPUs (Intel Xeon).", "r²SCAN-D3 relaxation of the atoms in the DFT code, 6 cells to a run: 443 s on 16 vCPUs (Intel Xeon).", "HSE06 single point, 6 cells to a run: 207 s on 16 vCPUs (Intel Xeon).", "r²SCAN-D3 single point, 6 cells to a run: 95 s on 16 vCPUs (Intel Xeon)."]}